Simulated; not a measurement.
{"formula": "ZrP2S8", "space_group": "P-4n2", "property": "surface energy and band edges", "of": {"face": "(1 0 0)", "termination": "P, with S at 0.60 Å, S at 1.33 Å, S at 1.83 Å and S at 2.35 Å beneath it as cut"}, "method": {"name": "r²SCAN+rVV10 on a slab", "program": "dft"}, "notes": ["The cut isn't flat, but goes round some atoms.", "The cut breaks 4.5 P–S (2.11 to 2.13 Å) bonds per nm², for the two new faces together.", "The slab is bare and stoichiometric. A learned potential (PET-OMat) chose its cut and starting positions, from which r²SCAN+rVV10 relaxed it, with its middle held.", "The remaining notes are on the crystal's structure and ground state.", "The gap in r²SCAN+rVV10 is typically 20 to 30% too narrow, by our tests."], "caution": "Some of these results are doubtful; see the notes after them.", "values": {"surface_energy_J_per_m2": null, "ionisation_energy_eV": null, "electron_affinity_eV": null}, "structure": {"cell": {"a": 12.437, "c": 7.184}, "sites": [["Zr", "4f", 0.0958, 0.4042, 0.25], ["P", "8i", 0.0743, 0.168, 0.0764], ["S", "8i", 0.0055, 0.7834, 0.3007], ["S", "8i", 0.0197, 0.8572, 0.8359], ["S", "8i", 0.0567, 0.5606, 0.4906], ["S", "8i", 0.1848, 0.2746, -0.0044]], "relaxed_in": "r²SCAN+rVV10", "starting_structure": "a guess, made by putting other elements into another crystal's structure, and relaxing or resizing it with learned potentials", "slab": {"atoms": 44, "thickness_A": 12.4, "surface_cell": {"a": 7.18, "b": 12.44, "gamma": 90.0}}}, "ground_state": {"method": "r²SCAN+rVV10", "program": "dft", "energy_above_hull_meV_per_atom": 3, "magnetic_order": "none"}, "notes_on_the_results": {"notes": ["More than 3.5 Å below the face, neighbouring atoms move 0.7 Å against each other as the slab relaxes, so it may no longer be a piece of this crystal. So its figures are unreliable, and none is given as a value."], "on_the_method": {"known_error": "None applies, since it gives no value."}}, "run_times": {"this_property": ["The learned potential PET-OMat, first guess at the structure, which DFT may not use (44 atoms): 18 s on 4 vCPUs (AMD EPYC).", "The learned potential PET-OMat, screening and relaxations of candidate slabs, 4 runs: from 2.5 min (at most 128 atoms, 1 face) to 11 min (at most 200 atoms, 6 faces) on 16 vCPUs (AMD EPYC), summing to 25 min.", "r²SCAN+rVV10 single point, 17 runs: from 13 s (44 atoms, 16 k-points) to 6.4 min (132 atoms, 20 k-points, cell with vacuum) on 16 vCPUs, summing to 21 min.", "r²SCAN+rVV10 single point (44 atoms, 12 k-points): 52 s on 4 vCPUs (Intel Xeon).", "r²SCAN+rVV10 relaxation in a fixed cell, 8 runs (cell with vacuum): from 45 s (44 atoms, 6 k-points, 7 steps) to 3.2 min (88 atoms, 4 k-points, 9 steps) on 16 vCPUs (Intel Xeon), summing to 15 min.", "r²SCAN+rVV10 single point with band energies, 3 runs (132 atoms, 4 k-points, cell with vacuum): from 3.6 min (bands at 8 k-points) to 4.8 min (bands at 12 k-points) on 16 vCPUs (Intel Xeon), summing to 12 min.", "r²SCAN+rVV10 single point with band energies (44 atoms, 8 k-points, bands at 1 k-point): 34 s on 4 vCPUs (Intel Xeon).", "HSE06 single point (44 atoms, 4 k-points): 28 s on 32 vCPUs (Intel Xeon).", "HSE06 single point, 3 runs (88 atoms, 1 k-point, cell with vacuum): 65 s to 1.7 min each on 16 vCPUs (Intel Xeon), summing to 4.2 min.", "Together these used 21 vCPU-hours.", "These runs were for 6 cuts of its faces together."]}}